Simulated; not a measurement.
{"material": "P-1 In₄Sn₃O₁₂(01-1) on P4₂/mnm TiO₂(110)", "family": "junctions of semiconductors and insulators", "design": {"substrate": "TiO2", "film": "In4Sn3O12", "fit": 1}, "method": "One abrupt interface between two stoichiometric slabs in vacuum, at 0 K, with the film strained to the substrate. Indices are on the axes of each space group's standard setting. Each crystal was relaxed beforehand in r²SCAN+rVV10 in VASP. The learned potential PET-MAD ranked its faces and endings, and with D3 chose the arrangement, and but for magnetic metals and some other magnets set the film's thinning and inner displacements and each slab's far face, which DFT holds as they are. r²SCAN+rVV10 in our DFT code (PAW, 480 eV, dipole correction) relaxed up to 6 Å on each side of the interface, and the same atoms of each slab alone, for up to three pairs of endings. The values are those of the pair with the highest work of separation less the cost of its two cuts, which is the potential's less what the bare slabs gain in DFT. Band edges are those of the unstrained bulk crystals in HSE06, plus any spin–orbit shift from r²SCAN in VASP, lined up by the atoms' potentials in each slab's middle, and followed to the interface along any field there.", "check_against_measurements": {"summary": "The valence offsets were compared with published measurements on 103 pairs, whatever face was measured, and the conduction offsets on 40, many of them derived from measured gaps. They were 0.91 and 0.93 eV off (root mean square). Half of the valence offsets were within 0.38 eV, but 19 missed by over 1 eV, and the worst by 3.9 eV. Sorted afterwards, those with a face that is said to be made neutral by a partly filled plane, or with a warning of a field, did no better than predicting no change, and those with a gap of over 6 eV were about 1.2 eV off. The work and the dipole are unchecked. About a fifth of the library was added after this comparison: most of its magnets, ordered alloys and semimetals, every crystal of over 24 atoms, and those with Pr, Nd or a noble gas.", "properties": {"valence offset": {"bar": "missed, with a mean error in a change of 0.92 eV, against a bar of 0.35 and 1.76 for predicting no change", "least_change_taken_as_resolved": "0.95 eV"}, "conduction offset": {"bar": "missed, with a mean error in a change of 0.70 eV, against a bar of 0.35 and 1.42 for predicting no change", "least_change_taken_as_resolved": "0.95 eV"}}}, "warnings": ["Only those faces of In₄Sn₃O₁₂ that have small cells were tried, so it may have one of lower energy.", "In₄Sn₃O₁₂ is an ordered cell, which stands for a crystal whose mixed atoms are usually disordered.", "Nothing tests how far the two crystals would react in time, or whether this interface could be grown. Other faces, endings or oxygen contents can give very different values."], "caution": "Some of these results are doubtful; see the notes after them.", "substrate": {"formula": "TiO2", "space_group": "P4_2/mnm", "lattice_lengths_A": [4.587, 4.587, 2.957], "face": "(110)", "cells_in_the_ending": 1, "outer_planes_before_relaxing": "O, Ti₂O₂ at 1.3 Å, O at 2.5 Å", "on_the_relaxed_bare_face": "each element's outermost atom lies at a depth of 0.0 Å for O and 1.1 Å for Ti", "hse06_gap_eV": 3.37, "r2scan_rvv10_gap_without_spin_orbit_coupling_eV": 2.21, "spin_orbit_coupling_included": false, "bare_ionisation_energy_eV": 8.07, "bare_electron_affinity_eV": 4.69}, "film": {"formula": "In4Sn3O12", "space_group": "P-1", "lattice_lengths_A": [6.178, 6.266, 12.492], "face": "(01-1)", "cells_in_the_ending": 1, "outer_planes_before_relaxing": "O₂, O₃ at 0.4 Å, In₃O at 0.9 Å, InSn₃ at 1.2 Å", "on_the_relaxed_bare_face": "each element's outermost atom lies at a depth of 0.0 Å for O, 0.7 Å for In and 1.0 Å for Sn", "note": "The lattice lengths are the unstrained crystal's, and the bare levels the strained film's.", "hse06_gap_eV": 2.78, "r2scan_rvv10_gap_without_spin_orbit_coupling_eV": 1.78, "spin_orbit_coupling_included": true, "bare_ionisation_energy_eV": 8.4, "bare_electron_affinity_eV": 5.62}, "fit": "1 cell of In₄Sn₃O₁₂(01-1) on 4 of TiO₂(110), with [100] along [001], in 76.7 Å² and 296 atoms; the film is strained by +2.5% and −4.2% in the plane and +1.5% along its normal", "values": {"valence_offset_eV": -0.27, "conduction_offset_eV": -0.86, "work_of_separation_J_per_m2": 1.15, "shortest_distance_across_A": 1.89, "interface_dipole_eV": 0.06, "alignment": "staggered (type II), with the lower conduction edge in In₄Sn₃O₁₂ and the higher valence edge in TiO₂"}, "standard_errors": {}, "definitions": {"valence_offset_eV": "The film's valence edge less the substrate's.", "conduction_offset_eV": "The film's conduction edge less the substrate's.", "work_of_separation_J_per_m2": "The energy to part the interface into two relaxed slabs, with the film still strained.", "shortest_distance_across_A": "The shortest distance between an atom of the substrate and one of the film.", "interface_dipole_eV": "How far joining raises the film's levels against the substrate's, from where a common vacuum level puts them."}, "search": ["the learned potential PET-MAD, with D3's dispersion, relaxed 32 placings of 2 pairs of endings, and has a work of separation of 1.13 J/m² for this one", "TiO₂ ends, before relaxing and in one cell of its face, in O, Ti₂O₂ at 1.3 Å, O at 2.5 Å", "In₄Sn₃O₁₂ ends, before relaxing and in one cell of its face, in O₂, O₃ at 0.4 Å, In₃O at 0.9 Å, InSn₃ at 1.2 Å"], "other_endings": ["in the same DFT with In₄Sn₃O₁₂ ending in O₄, O₂ at 0.6 Å, InSn₃ at 0.9 Å, In₃O at 1.2 Å, which ranks 0.07 J/m² behind: valence offset −0.75 eV, conduction offset −1.34 eV, dipole −0.47 eV and work of separation 1.07 J/m², with a bare ionisation energy of 8.35 eV for In₄Sn₃O₁₂ and O–Ti nearest across (its joined cell's furthest atom, of O, moved 1.75 Å; less sure, for a rearranged joined cell)"], "bonding": "shortest distance across 1.89 Å (O–Ti, the film's atom first); contacts within 1.17 times their covalent radii and 0.7 Å of both atoms' shortest: O–Ti 3.9 per nm² at 1.89–1.93 Å, Sn–O 2.6 per nm² at 2.16–2.19 Å, In–O 2.6 per nm² at 2.31–2.34 Å", "structure": {"cell_A": [[-5.915, 0.0, 0.0], [-2.957, -12.975, 0.0], [0.0, 0.0, 56.0]], "symbols": "O Ti Ti O O O O Ti Ti O O O O Ti Ti O O O O Ti Ti O O O O Ti Ti O O O O Ti Ti O O O O Ti Ti O O O O Ti Ti O O O O Ti Ti O O O O Ti Ti O O O O Ti Ti O O O O Ti Ti O O O O Ti Ti O O O O Ti Ti O O O O Ti Ti O O O O Ti Ti O O O O Ti Ti O O O O Ti Ti O O O O Ti Ti O O O O Ti Ti O O O O Ti Ti O O O O Ti Ti O O O O Ti Ti O O O O Ti Ti O O O O O O O O O In In In Sn Sn Sn In O O O O O O O O O O O O In Sn Sn Sn In In In O O O O O O O O O O O O In In In Sn Sn Sn In O O O O O O O O O O O O In Sn Sn Sn In In In O O O O O O O O O O O O In In In Sn Sn Sn In O O O O O O O O O O O O In Sn Sn Sn In In In O O O O O O O O O O O O In In In Sn Sn Sn In O O O O O O O O O O O O In Sn Sn Sn In In In O O O O O O", "substrate_atoms": 144, "positions_from_the_learned_potential_A": [[-5.9, -6.49, 6.68], [-5.91, -3.24, 8.14], [-4.42, -6.48, 7.74], [-4.43, -4.46, 7.81], [-4.43, -2.03, 7.82], [-5.91, -6.48, 9.22], [-5.91, -3.25, 9.94], [-5.9, -6.49, 11.07], [-4.44, -3.24, 11.29], [-4.44, -1.3, 11.18], [-4.44, -5.19, 11.18], [-5.91, -3.24, 12.47], [-5.91, -6.49, 13.17], [-5.91, -3.24, 14.44], [-4.44, -6.49, 14.44], [-4.44, -4.51, 14.44], [-4.44, -1.97, 14.44], [-5.91, -6.49, 15.71], [-5.91, -3.24, 16.42], [-5.91, -6.49, 17.69], [-4.44, -3.24, 17.69], [-4.44, -1.27, 17.69], [-4.44, -5.22, 17.69], [-5.91, -3.24, 18.96], [-5.91, -6.49, 19.66], [-6.0, -3.22, 20.96], [-4.55, -6.49, 20.99], [-4.43, -4.53, 20.94], [-4.46, -2.0, 20.94], [-5.92, -6.49, 22.22], [-5.97, -3.28, 22.93], [-5.85, -6.48, 24.31], [-4.58, -3.18, 24.28], [-4.52, -1.24, 24.17], [-4.41, -5.22, 24.23], [-5.94, -3.37, 25.55], [-2.95, -6.49, 6.68], [-2.95, -3.24, 8.14], [-7.38, -6.48, 7.74], [-1.47, -4.46, 7.81], [-1.47, -2.03, 7.82], [-2.96, -6.48, 9.22], [-2.96, -3.25, 9.94], [-2.95, -6.49, 11.07], [-1.48, -3.24, 11.29], [-1.48, -1.3, 11.18], [-1.48, -5.19, 11.18], [-2.96, -3.24, 12.47], [-2.96, -6.49, 13.17], [-2.96, -3.24, 14.44], [-1.48, -6.49, 14.44], [-1.48, -4.51, 14.44], [-1.48, -1.97, 14.44], [-2.96, -6.49, 15.71], [-2.96, -3.24, 16.42], [-2.96, -6.49, 17.69], [-1.48, -3.24, 17.69], [-1.48, -1.27, 17.69], [-1.48, -5.22, 17.69], [-2.96, -3.24, 18.96], [-2.96, -6.49, 19.66], [-3.04, -3.26, 20.93], [-1.52, -6.49, 20.82], [-1.49, -4.53, 20.93], [-1.48, -1.99, 20.93], [-2.94, -6.48, 22.19], [-2.97, -3.25, 22.92], [-2.93, -6.45, 23.98], [-1.6, -3.2, 24.16], [-1.34, -1.27, 24.23], [-1.51, -5.22, 24.33], [-3.04, -3.05, 25.43], [-2.95, -0.0, 6.68], [-5.91, -9.73, 8.14], [-4.42, -12.97, 7.74], [-4.43, -10.95, 7.81], [-4.43, -8.52, 7.82], [-5.91, -12.97, 9.22], [-5.91, -9.73, 9.94], [-2.95, -0.0, 11.07], [-4.44, -9.73, 11.29], [-4.44, -7.79, 11.18], [-4.44, -11.68, 11.18], [-5.91, -9.73, 12.47], [-2.96, 0.0, 13.17], [-5.91, -9.73, 14.44], [-1.48, 0.0, 14.44], [-4.44, -11.0, 14.44], [-4.44, -8.46, 14.44], [-2.96, 0.0, 15.71], [-5.91, -9.73, 16.42], [-2.96, 0.0, 17.69], [-4.44, -9.73, 17.69], [-4.44, -7.76, 17.69], [-4.44, -11.71, 17.69], [-5.91, -9.73, 18.96], [-2.96, 0.0, 19.66], [-6.0, -9.76, 20.95], [-4.5, -12.96, 20.91], [-4.46, -10.99, 20.95], [-4.43, -8.44, 20.93], [-2.94, -0.09, 22.19], [-5.99, -9.66, 22.9], [-2.9, -0.11, 24.18], [-4.59, -9.73, 24.23], [-4.39, -7.73, 24.22], [-4.51, -11.7, 24.09], [-5.94, -9.6, 25.48], [-5.9, -0.0, 6.68], [-2.95, -9.73, 8.14], [-7.38, -12.97, 7.74], [-7.39, -10.95, 7.81], [-7.39, -8.52, 7.82], [-2.96, -12.97, 9.22], [-2.96, -9.73, 9.94], [-5.9, -0.0, 11.07], [-7.39, -9.73, 11.29], [-7.39, -7.79, 11.18], [-7.39, -11.68, 11.18], [-2.96, -9.73, 12.47], [0.0, 0.0, 13.17], [-2.96, -9.73, 14.44], [-4.44, 0.0, 14.44], [-7.39, -11.0, 14.44], [-7.39, -8.46, 14.44], [0.0, 0.0, 15.71], [-2.96, -9.73, 16.42], [0.0, 0.0, 17.69], [-7.39, -9.73, 17.69], [-7.39, -7.76, 17.69], [-7.39, -11.71, 17.69], [-2.96, -9.73, 18.96], [0.0, 0.0, 19.66], [-3.04, -9.7, 20.93], [-4.51, -0.0, 20.97], [-7.39, -11.0, 20.93], [-7.41, -8.44, 20.9], [-2.95, -12.92, 22.19], [-2.96, -9.68, 22.88], [-8.81, -12.79, 24.25], [-7.52, -9.73, 24.16], [-7.46, -7.74, 24.34], [-7.25, -11.68, 24.15], [-3.09, -9.95, 25.38], [-2.96, -4.76, 49.27], [-5.85, -6.64, 49.32], [-5.69, -3.06, 49.0], [-3.16, -8.42, 49.15], [-3.18, -11.52, 49.16], [-5.75, -10.14, 48.78], [-2.02, -6.57, 48.61], [-7.86, -10.03, 48.48], [-1.78, -3.24, 48.37], [-4.87, -12.0, 48.33], [-5.04, -1.3, 48.17], [-4.99, -8.2, 48.3], [-4.86, -4.91, 48.29], [-1.14, -0.98, 48.26], [-6.78, -12.66, 48.15], [-3.48, -2.47, 47.52], [-6.97, -8.15, 47.45], [-6.97, -5.03, 47.37], [-3.9, -6.59, 47.35], [-7.88, -10.44, 46.37], [-4.74, -11.96, 46.29], [-4.78, -8.89, 46.26], [-5.1, -1.12, 46.11], [-4.92, -4.19, 45.99], [-1.63, -2.85, 45.61], [-6.88, -12.13, 45.59], [-6.71, -8.72, 45.51], [-3.68, -2.7, 45.45], [-6.75, -4.81, 45.36], [-1.0, -0.8, 45.21], [-3.95, -6.79, 45.27], [-3.76, -10.32, 45.08], [-6.06, -6.77, 45.04], [-2.72, -5.19, 44.76], [-2.57, -8.36, 44.68], [-3.03, -0.78, 44.59], [-6.09, -10.41, 44.39], [-2.76, -12.1, 44.28], [-3.94, -2.97, 43.43], [-6.47, -4.67, 43.31], [-0.7, -1.32, 43.1], [-4.07, -6.75, 43.03], [-3.89, -9.89, 42.95], [-6.47, -8.32, 42.64], [-2.92, -4.75, 42.63], [-2.67, -8.29, 42.46], [-2.72, -1.29, 42.46], [-5.75, -10.27, 42.33], [-2.93, -12.37, 42.26], [-5.85, -6.37, 42.21], [-5.74, -2.95, 42.1], [-4.98, -12.2, 42.08], [-7.62, -10.82, 41.76], [-4.52, -0.83, 41.59], [-1.89, -6.24, 41.52], [-2.05, -3.15, 41.43], [-4.75, -4.72, 41.35], [-2.84, -8.48, 40.36], [-5.53, -10.05, 40.28], [-5.7, -6.96, 40.19], [-3.07, -12.37, 40.12], [-5.89, -2.38, 39.95], [-2.61, -1.0, 39.63], [-7.76, -10.25, 39.61], [-1.73, -6.83, 39.5], [-4.65, -0.83, 39.45], [-1.84, -2.93, 39.38], [-4.87, -11.91, 39.25], [-4.92, -4.91, 39.25], [-4.67, -8.46, 39.07], [-1.12, -4.88, 39.07], [-3.7, -3.3, 38.76], [-3.51, -6.45, 38.68], [-6.89, -11.88, 38.62], [-7.02, -8.53, 38.4], [-3.65, -10.23, 38.28], [-4.9, -1.08, 37.43], [-1.52, -2.78, 37.32], [-4.62, -12.41, 37.1], [-5.04, -4.86, 37.03], [-4.85, -8.01, 36.96], [-1.52, -6.43, 36.65], [-3.88, -2.86, 36.64], [-3.64, -6.4, 36.47], [-6.64, -12.38, 36.47], [-6.72, -8.39, 36.34], [-3.9, -10.48, 36.27], [-6.82, -4.48, 36.22], [-0.79, -1.06, 36.11], [-5.95, -10.31, 36.09], [-2.67, -8.93, 35.77], [-8.44, -11.91, 35.6], [-2.85, -4.35, 35.53], [-3.02, -1.26, 35.44], [-5.71, -2.84, 35.36], [-3.81, -6.59, 34.36], [-6.5, -8.16, 34.29], [-6.66, -5.07, 34.19], [-4.03, -10.48, 34.13], [-0.94, -0.5, 33.95], [-6.53, -12.09, 33.64], [-2.82, -8.36, 33.62], [-2.7, -4.94, 33.5], [-8.58, -11.91, 33.46], [-2.81, -1.04, 33.39], [-5.84, -10.02, 33.26], [-5.88, -3.03, 33.26], [-5.64, -6.57, 33.08], [-2.09, -2.99, 33.08], [-4.67, -1.41, 32.77], [-4.48, -4.57, 32.69], [-7.86, -9.99, 32.62], [-2.08, -6.64, 32.41], [-4.62, -8.34, 32.29], [-2.88, -12.19, 31.42], [-2.48, -0.88, 31.33], [-5.58, -10.56, 31.12], [-6.0, -2.94, 31.02], [-5.8, -6.1, 31.01], [-2.42, -4.58, 30.42], [-4.82, -1.01, 30.64], [-4.58, -4.52, 30.47], [-7.61, -10.52, 30.49], [-1.73, -6.54, 30.34], [-4.89, -8.6, 30.31], [-1.83, -2.56, 30.19], [-4.7, -12.13, 30.13], [-6.93, -8.48, 30.3], [-3.67, -6.99, 29.77], [-3.5, -9.99, 29.64], [-3.76, -2.57, 29.62], [-6.89, -12.43, 29.42], [-0.77, -0.88, 29.35], [-5.08, -4.5, 28.31], [-6.94, -6.49, 28.45], [-1.72, -2.85, 27.94], [-5.13, -8.68, 28.18], [-4.77, -11.65, 27.91], [-7.56, -10.46, 27.7], [-4.17, -6.58, 27.73], [-3.72, -3.18, 27.49], [-3.64, -10.0, 27.51], [-6.89, -12.35, 27.38], [-6.86, -8.29, 27.17], [-0.9, -0.96, 27.23], [-6.85, -4.81, 27.16], [-2.7, -0.28, 26.09], [-8.65, -12.55, 26.12], [-4.7, -1.45, 27.43], [-2.95, -8.11, 27.03], [-2.98, -5.05, 26.96], [-5.78, -6.53, 26.19]], "relaxed_positions_A": [[-5.9, -6.49, 6.68], [-5.91, -3.24, 8.14], [-4.42, -6.48, 7.74], [-4.43, -4.46, 7.81], [-4.43, -2.03, 7.82], [-5.91, -6.48, 9.22], [-5.91, -3.25, 9.94], [-5.9, -6.49, 11.07], [-4.44, -3.24, 11.29], [-4.44, -1.3, 11.18], [-4.44, -5.19, 11.18], [-5.91, -3.24, 12.47], [-5.91, -6.49, 13.17], [-5.91, -3.24, 14.44], [-4.44, -6.49, 14.44], [-4.44, -4.51, 14.44], [-4.44, -1.97, 14.44], [-5.91, -6.49, 15.71], [-5.91, -3.24, 16.42], [-5.91, -6.49, 17.69], [-4.44, -3.24, 17.69], [-4.44, -1.27, 17.69], [-4.44, -5.22, 17.69], [-5.91, -3.24, 18.96], [-5.91, -6.49, 19.66], [-5.96, -3.23, 20.95], [-4.51, -6.49, 20.95], [-4.44, -4.53, 20.94], [-4.45, -1.99, 20.94], [-5.92, -6.49, 22.21], [-5.96, -3.27, 22.93], [-5.84, -6.49, 24.29], [-4.57, -3.17, 24.26], [-4.51, -1.24, 24.16], [-4.42, -5.21, 24.23], [-5.95, -3.35, 25.55], [-2.95, -6.49, 6.68], [-2.95, -3.24, 8.14], [-7.38, -6.48, 7.74], [-1.47, -4.46, 7.81], [-1.47, -2.03, 7.82], [-2.96, -6.48, 9.22], [-2.96, -3.25, 9.94], [-2.95, -6.49, 11.07], [-1.48, -3.24, 11.29], [-1.48, -1.3, 11.18], [-1.48, -5.19, 11.18], [-2.96, -3.24, 12.47], [-2.96, -6.49, 13.17], [-2.96, -3.24, 14.44], [-1.48, -6.49, 14.44], [-1.48, -4.51, 14.44], [-1.48, -1.97, 14.44], [-2.96, -6.49, 15.71], [-2.96, -3.24, 16.42], [-2.96, -6.49, 17.69], [-1.48, -3.24, 17.69], [-1.48, -1.27, 17.69], [-1.48, -5.22, 17.69], [-2.96, -3.24, 18.96], [-2.96, -6.49, 19.66], [-3.0, -3.26, 20.93], [-1.49, -6.49, 20.86], [-1.49, -4.53, 20.93], [-1.48, -1.99, 20.93], [-2.94, -6.48, 22.2], [-2.97, -3.25, 22.91], [-2.93, -6.45, 24.0], [-1.59, -3.21, 24.15], [-1.33, -1.27, 24.22], [-1.51, -5.21, 24.33], [-3.04, -3.03, 25.43], [-2.95, -0.0, 6.68], [-5.91, -9.73, 8.14], [-4.42, -12.97, 7.74], [-4.43, -10.95, 7.81], [-4.43, -8.52, 7.82], [-5.91, -12.97, 9.22], [-5.91, -9.73, 9.94], [-2.95, -0.0, 11.07], [-4.44, -9.73, 11.29], [-4.44, -7.79, 11.18], [-4.44, -11.68, 11.18], [-5.91, -9.73, 12.47], [-2.96, 0.0, 13.17], [-5.91, -9.73, 14.44], [-1.48, 0.0, 14.44], [-4.44, -11.0, 14.44], [-4.44, -8.46, 14.44], [-2.96, 0.0, 15.71], [-5.91, -9.73, 16.42], [-2.96, 0.0, 17.69], [-4.44, -9.73, 17.69], [-4.44, -7.76, 17.69], [-4.44, -11.71, 17.69], [-5.91, -9.73, 18.96], [-2.96, 0.0, 19.66], [-5.96, -9.75, 20.94], [-4.46, -12.97, 20.93], [-4.46, -10.99, 20.95], [-4.44, -8.44, 20.93], [-2.94, -0.09, 22.19], [-5.99, -9.67, 22.89], [-2.89, -0.11, 24.18], [-4.57, -9.74, 24.22], [-4.39, -7.73, 24.22], [-4.51, -11.71, 24.08], [-5.95, -9.61, 25.47], [-5.9, -0.0, 6.68], [-2.95, -9.73, 8.14], [-7.38, -12.97, 7.74], [-7.39, -10.95, 7.81], [-7.39, -8.52, 7.82], [-2.96, -12.97, 9.22], [-2.96, -9.73, 9.94], [-5.9, -0.0, 11.07], [-7.39, -9.73, 11.29], [-7.39, -7.79, 11.18], [-7.39, -11.68, 11.18], [-2.96, -9.73, 12.47], [0.0, 0.0, 13.17], [-2.96, -9.73, 14.44], [-4.44, 0.0, 14.44], [-7.39, -11.0, 14.44], [-7.39, -8.46, 14.44], [0.0, 0.0, 15.71], [-2.96, -9.73, 16.42], [0.0, 0.0, 17.69], [-7.39, -9.73, 17.69], [-7.39, -7.76, 17.69], [-7.39, -11.71, 17.69], [-2.96, -9.73, 18.96], [0.0, 0.0, 19.66], [-3.0, -9.71, 20.93], [-4.47, -0.0, 20.96], [-7.39, -10.99, 20.93], [-7.41, -8.44, 20.9], [-2.94, -12.92, 22.19], [-2.96, -9.69, 22.88], [-8.81, -12.79, 24.24], [-7.5, -9.73, 24.16], [-7.46, -7.73, 24.34], [-7.25, -11.69, 24.15], [-3.08, -9.96, 25.38], [-2.96, -4.77, 49.25], [-5.84, -6.65, 49.29], [-5.69, -3.07, 48.98], [-3.16, -8.43, 49.13], [-3.18, -11.53, 49.13], [-5.75, -10.15, 48.76], [-2.02, -6.58, 48.59], [-7.86, -10.05, 48.45], [-1.77, -3.25, 48.34], [-4.86, -12.02, 48.31], [-5.04, -1.31, 48.14], [-4.99, -8.21, 48.28], [-4.86, -4.92, 48.27], [-1.13, -0.99, 48.24], [-6.78, -12.67, 48.12], [-3.48, -2.48, 47.5], [-6.97, -8.16, 47.43], [-6.96, -5.04, 47.34], [-3.9, -6.6, 47.33], [-7.87, -10.45, 46.34], [-4.74, -11.97, 46.26], [-4.77, -8.9, 46.23], [-5.09, -1.13, 46.09], [-4.91, -4.2, 45.97], [-1.62, -2.87, 45.58], [-6.87, -12.14, 45.57], [-6.7, -8.73, 45.48], [-3.68, -2.71, 45.42], [-6.74, -4.82, 45.33], [-1.0, -0.81, 45.18], [-3.94, -6.8, 45.25], [-3.76, -10.33, 45.05], [-6.06, -6.78, 45.01], [-2.71, -5.2, 44.73], [-2.57, -8.37, 44.66], [-3.02, -0.79, 44.57], [-6.09, -10.42, 44.37], [-2.76, -12.11, 44.26], [-3.93, -2.98, 43.4], [-6.47, -4.68, 43.29], [-0.69, -1.33, 43.07], [-4.07, -6.76, 43.0], [-3.88, -9.9, 42.93], [-6.46, -8.33, 42.62], [-2.91, -4.76, 42.61], [-2.67, -8.3, 42.44], [-2.71, -1.3, 42.44], [-5.75, -10.28, 42.31], [-2.93, -12.38, 42.24], [-5.85, -6.38, 42.19], [-5.73, -2.96, 42.08], [-4.98, -12.21, 42.06], [-7.61, -10.83, 41.74], [-4.51, -0.84, 41.57], [-1.88, -6.25, 41.5], [-2.05, -3.16, 41.41], [-4.74, -4.73, 41.33], [-2.83, -8.49, 40.33], [-5.52, -10.06, 40.26], [-5.69, -6.97, 40.16], [-3.06, -12.38, 40.1], [-5.88, -2.4, 39.92], [-2.6, -1.01, 39.61], [-7.76, -10.26, 39.59], [-1.73, -6.84, 39.47], [-4.65, -0.84, 39.43], [-1.83, -2.94, 39.35], [-4.86, -11.92, 39.23], [-4.91, -4.92, 39.23], [-4.66, -8.47, 39.05], [-1.11, -4.89, 39.05], [-3.7, -3.31, 38.74], [-3.51, -6.46, 38.66], [-6.89, -11.89, 38.59], [-7.02, -8.54, 38.38], [-3.64, -10.24, 38.26], [-4.9, -1.09, 37.41], [-1.52, -2.79, 37.3], [-4.62, -12.42, 37.08], [-5.04, -4.87, 37.01], [-4.85, -8.02, 36.93], [-1.52, -6.44, 36.62], [-3.88, -2.87, 36.62], [-3.63, -6.41, 36.44], [-6.64, -12.39, 36.44], [-6.71, -8.4, 36.32], [-3.9, -10.5, 36.24], [-6.82, -4.49, 36.2], [-0.78, -1.07, 36.09], [-5.94, -10.32, 36.07], [-2.67, -8.94, 35.75], [-8.44, -11.92, 35.58], [-2.85, -4.36, 35.5], [-3.02, -1.27, 35.42], [-5.71, -2.85, 35.34], [-3.8, -6.6, 34.34], [-6.49, -8.17, 34.26], [-6.66, -5.08, 34.17], [-4.03, -10.5, 34.1], [-0.93, -0.51, 33.93], [-6.53, -12.1, 33.61], [-2.81, -8.37, 33.59], [-2.7, -4.95, 33.48], [-8.57, -11.93, 33.43], [-2.8, -1.05, 33.36], [-5.83, -10.03, 33.24], [-5.88, -3.04, 33.23], [-5.63, -6.58, 33.06], [-2.08, -3.0, 33.05], [-4.66, -1.43, 32.74], [-4.47, -4.58, 32.67], [-7.85, -10.0, 32.6], [-2.07, -6.65, 32.38], [-4.61, -8.35, 32.27], [-2.87, -12.2, 31.4], [-2.46, -0.9, 31.32], [-5.58, -10.57, 31.1], [-5.99, -2.96, 31.0], [-5.8, -6.1, 31.0], [-2.41, -4.59, 30.42], [-4.82, -1.03, 30.61], [-4.57, -4.53, 30.45], [-7.6, -10.53, 30.47], [-1.72, -6.55, 30.32], [-4.89, -8.61, 30.29], [-1.82, -2.56, 30.16], [-4.69, -12.14, 30.1], [-6.92, -8.48, 30.28], [-3.66, -7.0, 29.77], [-3.49, -9.98, 29.62], [-3.75, -2.58, 29.6], [-6.88, -12.45, 29.41], [-0.77, -0.89, 29.32], [-5.06, -4.51, 28.29], [-6.96, -6.49, 28.43], [-1.71, -2.88, 27.94], [-5.12, -8.68, 28.17], [-4.79, -11.63, 27.91], [-7.56, -10.48, 27.7], [-4.15, -6.58, 27.72], [-3.71, -3.2, 27.47], [-3.63, -10.0, 27.5], [-6.87, -12.36, 27.37], [-6.85, -8.29, 27.15], [-0.86, -1.03, 27.19], [-6.83, -4.82, 27.13], [-2.68, -0.28, 26.09], [-8.65, -12.56, 26.12], [-4.67, -1.46, 27.41], [-2.93, -8.13, 27.03], [-2.97, -5.07, 26.91], [-5.77, -6.54, 26.18]], "largest_force_eV_per_A": 0.074}, "notes_on_the_results": {"warnings": ["The joined cell has rearranged, moving an atom of O in In₄Sn₃O₁₂ by 1.6 Å, and another search could end elsewhere."]}, "run_times": ["structure search with the learned potential PET-MAD and D3 (296 atoms): 1,078 s on 16 vCPUs (AMD EPYC).", "r²SCAN+rVV10 potentials and edges of a bulk crystal in our DFT code, 2 runs (6 to 38 atoms): 4 to 14 s each on 16 vCPUs (AMD EPYC).", "HSE06 band edges of a bulk crystal in our DFT code (6 atoms): 6 s on 16 vCPUs (AMD EPYC).", "HSE06 band edges of a bulk crystal in our DFT code (38 atoms): 17 s on 60 vCPUs (AMD EPYC).", "r²SCAN+rVV10 relaxation of a slab in our DFT code, 7 runs (144 to 296 atoms): 144 to 3,937 s each on 16 vCPUs (AMD EPYC, Intel Xeon).", "r²SCAN+rVV10 single point of a slab in our DFT code, 5 runs (144 to 296 atoms): 62 to 496 s each on 16 vCPUs (AMD EPYC)."]}